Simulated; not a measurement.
{"formula": "Lu2O2(CO3)", "space_group": "Cmcm", "property": "orbital make-up of the electronic states", "method": {"name": "r²SCAN, with Löwdin's projections of the states", "program": "our DFT code", "known_error": "In our tests on 61 crystals, our DFT code and VASP agreed within 0.05 eV on a centre and 1 point on a share nine times in ten, but another choice of orbitals often changes a share by 10 to 60% of itself, and typically moves a centre by 0.1 eV, or by 0.3 for an early metal's d and 0.7 for a metal's p."}, "notes": ["Our DFT code projects the states on free atoms' orbitals, made orthogonal by Löwdin's method, and our own script averages over energy, so counts and shares are approximate.", "A shell's centre is the mean energy of the middle 80% of its filled states, over all its element's atoms, and its marks are the means around their 10% and 90% points. Its count includes its share of the bonds, so a formally empty shell has one too.", "What a shell has below the lowest energy that is counted, as in the 2s bands of N, O and F, is left out, so its count can be short.", "Energies are from the valence-band top, and states are counted down to −12 eV. A shell may have gaps between its marks, so its centre is a mean and needn't be a level. Weight in a distant band can pull a mark far out, and the centre too.", "The shares of the highest filled and the lowest empty state are means over any states that are degenerate with them. Those within 0.3 eV can differ, since a flatter band nearby can outweigh that state.", "The rest of the states lies in shells that aren't named, such as most elements' outer s, or in no orbital, as between the atoms. Most metals' empty p shells aren't projected on, so their neighbours' counts and shares take in part of that weight.", "The d shell of Lu is wide enough to take in part of the neighbours' states, so its weight in the filled states can be too high.", "r²SCAN puts Lu's filled 4f levels too high, so their centre is too shallow, and their share of the highest filled states can be too high.", "These states are calculated without spin–orbit coupling, which would split Lu 4f.", "The remaining notes are on the crystal's structure and ground state.", "The gap in r²SCAN is typically 20 to 30% too narrow, by our tests."], "values": {"filled_shells": {"Lu 5d": {"electrons_per_atom": 1.2, "centre_eV": -2.93, "lower_mark_eV": -6.9, "upper_mark_eV": -0.9}, "Lu 4f": {"electrons_per_atom": 14.0, "centre_eV": -1.96, "lower_mark_eV": -2.4, "upper_mark_eV": -1.5}, "C 2p": {"electrons_per_atom": 1.4, "centre_eV": -6.73, "lower_mark_eV": -7.4, "upper_mark_eV": -5.1}, "O 2p": {"electrons_per_atom": 4.8, "centre_eV": -2.84, "lower_mark_eV": -7.3, "upper_mark_eV": -0.6}}, "shares_within_0.3_eV_of_the_valence_band_top_percent": {"O 2p": 86, "Lu 4f": 10, "Lu 5d": 2, "the rest": 1}, "shares_within_0.3_eV_of_the_conduction_band_bottom_percent": {"Lu 5d": 76, "O 2p": 15, "C 2p": 5, "the rest": 4}, "shares_of_the_highest_filled_state_percent": {"O 2p": 90, "Lu 4f": 7, "Lu 5d": 1, "the rest": 1}, "shares_of_the_lowest_empty_state_percent": {"Lu 5d": 79, "O 2p": 13, "C 2p": 3, "the rest": 4}}, "structure": {"cell": {"a": 3.675, "b": 6.77, "c": 14.778}, "sites": [["Lu", "8f", 0, 0.1645, 0.0925], ["C", "4c", 0, 0.4317, 0.25], ["O", "4c", 0, 0.2451, 0.25], ["O", "8f", 0, 0.1619, 0.5578], ["O", "8f", 0, 0.4793, 0.673]], "relaxed_in": "r²SCAN", "starting_structure": "a guess, made by putting other elements into another crystal's structure, and relaxing or resizing it with learned potentials"}, "ground_state": {"method": "r²SCAN", "program": "our DFT code", "energy_above_hull_meV_per_atom": 0, "magnetic_order": "none"}, "run_times": {"this_property": ["Our DFT code, r²SCAN single point with density of states (16 atoms, 192 k-points, 1,156-point k-mesh for the density of states): 27 s on 16 vCPUs (Intel Xeon)."]}}